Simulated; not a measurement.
{"series": "Pairs of N on a site of C with a defect on a site of C in 4H-SiC, at the charge +2", "what_changes": "the partner", "about": "These values are gathered from the members' own records, and the series may have further members that aren't given here. A pair of members is compared in the methods that have both. The methods disagree on it if two put it in opposite orders, each by more than any stated margin, and it's otherwise too close to tell if one is within that margin. Signs are counted likewise. A percentage is null where the mean size is within the margin. Agreement between methods doesn't show that they're right.", "quantities": [{"quantity": "the relaxation volume with the Fermi level tied to the conduction band's edge, in Å³", "methods_and_checks": ["Plane-wave PAW DFT, from supercells' stresses, with each method on its own lattice. Against measurements, and as a share of their mean size, HSE06 missed the volumes of 12 dopants in Si, Ge, GaAs and diamond by 20% on average, the pressure shifts of 16 levels in Si, Ge, GaAs and InP by 19%, and the traceless dipoles of 6 defects in Si and diamond by 26%, with every clear sign right. Most of those levels' shifts are largely the band's own. No other host was checked, and so no oxide or nitride."], "members": [{"member": "Cl on a site of C", "HSE06": 12.2, "DD-r²SCAN": 12.5, "r²SCAN": 12.6}, {"member": "F on a site of C", "note": "In the search this pair lay above its separated parts at every Fermi level, so it isn't bound, and would last only while they can't move.", "HSE06": 2.3, "DD-r²SCAN": 2.5, "r²SCAN": 2.8}, {"member": "N on a site of C", "note": "In the search this pair lay above its separated parts at every Fermi level, so it isn't bound, and would last only while they can't move.", "HSE06": -4.6, "DD-r²SCAN": -4.4, "r²SCAN": -4.3}, {"member": "O on a site of C", "note": "In the search this pair lay above its separated parts at every Fermi level, so it isn't bound, and would last only while they can't move.", "HSE06": -0.4, "DD-r²SCAN": -0.2, "r²SCAN": -0.1}, {"member": "P on a site of C", "note": "In the search this pair lay above its separated parts at every Fermi level, so it isn't bound, and would last only while they can't move.", "HSE06": 9.6, "DD-r²SCAN": 9.9, "r²SCAN": 10.0}, {"member": "S on a site of C", "note": "In the search this pair lay above its separated parts at every Fermi level, so it isn't bound, and would last only while they can't move.", "HSE06": 8.4, "DD-r²SCAN": 8.6, "r²SCAN": 8.7}], "agreement": {"margin": 0.7, "all methods": {"on_each_member's_sign": {"agree": 5, "disagree": 0, "too_close_to_tell": 1}, "on_each_pair's_order": {"agree": 15, "disagree": 0}}, "DD-r²SCAN against HSE06": {"on_each_member's_sign": {"agree": 5, "disagree": 0, "too_close_to_tell": 1}, "on_each_pair's_order": {"agree": 15, "disagree": 0}, "mean_difference": 0.233, "mean_absolute_difference_as_percent_of_the_mean_size": 3.7, "mean_absolute_difference_in_changes_between_members_as_percent_of_their_mean_size": 0.7}, "r²SCAN against HSE06": {"on_each_member's_sign": {"agree": 5, "disagree": 0, "too_close_to_tell": 1}, "on_each_pair's_order": {"agree": 15, "disagree": 0}, "mean_difference": 0.367, "mean_absolute_difference_as_percent_of_the_mean_size": 5.9, "mean_absolute_difference_in_changes_between_members_as_percent_of_their_mean_size": 1.2}}}]}